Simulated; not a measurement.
{"material": "P6₃/mmc Co(0001) on R-3 ZnGeO₃(0001)", "family": "metals on semiconductors and insulators", "design": {"substrate": "ZnGeO3", "film": "Co", "fit": 1}, "method": "One abrupt interface between two stoichiometric slabs in vacuum, at 0 K, with the film strained to the substrate. Indices are on the axes of each space group's standard setting. Each crystal was relaxed beforehand in r²SCAN+rVV10 in VASP. The learned potential PET-MAD ranked its faces and endings, and with D3 chose the arrangement, and but for magnetic metals and some other magnets set the film's thinning and inner displacements and each slab's far face, which DFT holds as they are. r²SCAN+rVV10 in our DFT code (PAW, 480 eV, dipole correction) relaxed up to 6 Å on each side of the interface, and the same atoms of each slab alone, for up to three pairs of endings. The values are those of the pair with the highest work of separation less the cost of its two cuts, which is the potential's less what the bare slabs gain in DFT. Band edges are those of the unstrained bulk crystals in HSE06, plus any spin–orbit shift from r²SCAN in VASP, lined up by the atoms' potentials in each slab's middle, and followed to the interface along any field there.", "check_against_measurements": {"summary": "The barriers were compared with published measurements on 249 pairs, whatever face was measured and with a pair's two barriers related by its measured gap, and were 0.45 eV off for electrons and 0.53 for holes (root mean square), with the largest misses on wide gaps. Their differences between two substrates under one metal beat predicting none, though for electrons only narrowly without the gaps of over 5 eV, but those between two metals on one substrate didn't: they were 0.44 eV off against 0.38, though 70% of those measured at 0.2 eV or more had the right sign. The works were compared with those of 62 pairs, mostly from liquid drops on ceramics or glass and then raised by 28% (the median by which the solid metals' calculated surface energies exceed their liquids' measured surface tensions), and were 0.76 J/m² too high on average, most of all on nitrides, SiC and diamond, and their differences were worse than predicting none (1.04 against 0.54 J/m²). The dipole is unchecked. Where two metals' barriers were calculated to differ by 0.65 eV or more, the measured difference was typically a third of that, so a ranking of metals is the calculation's, and may not hold in real contacts. The 25 electron barriers that were calculated at 0.6 eV or less, with 1.5 eV or more for holes, were 0.5 eV too low on average. About a fifth of the library was added after this comparison: most of its magnets, ordered alloys and semimetals, every crystal of over 24 atoms, and those with Pr, Nd or a noble gas. Eleven electron barriers with those metals, seven of them Cr's, were then 0.77 eV off, or 0.43 without Cr on BN, which was 2.2 eV too low. Three more were stopped unfinished.", "properties": {"electron barrier": {"bar": "missed, with an error in a change of substrate of 0.63 eV, against a bar of 0.40 and 1.31 for predicting no change", "least_change_taken_as_resolved": "0.65 eV"}, "hole barrier": {"bar": "missed, with an error in a change of substrate of 0.80 eV, against a bar of 0.40 and 1.71 for predicting no change", "least_change_taken_as_resolved": "0.8 eV"}}, "failed": {"a barrier's change between two metals on one substrate": "an error of 0.44 eV, against a bar of 0.40 and 0.38 for predicting no change", "work of separation": "an error in a change of 1.04 J/m², against a bar of 0.45 and 0.54 for predicting no change"}}, "known_limit": "Against measurements of liquid metals on crystals with a gap, this method's works of separation did worse than predicting no change. They are those of ideal, clean faces, and can be many times the measured ones, above all on diamond, SiC and nitrides. Our DFT code often warns that a k-mesh, which is shifted off Γ, lacks the crystal's symmetry. For 107 bulk crystals with that warning, the HSE06 gaps were within 0.1 eV of VASP's. Its effect on the slabs is untested.", "warnings": ["Nothing tests how far the two crystals would react in time, or whether this interface could be grown. Other faces, endings or oxygen contents can give very different values."], "substrate": {"formula": "ZnGeO3", "space_group": "R-3", "lattice_lengths_A": [4.965, 4.965, 13.788], "face": "(0001)", "cells_in_the_ending": 1, "outer_planes_before_relaxing": "Zn, O₃ at 0.8 Å, Ge₂ at 1.8 Å, O₃ at 2.9 Å", "on_the_relaxed_bare_face": "each element's outermost atom lies at a depth of 0.0 Å for Zn, 0.3 Å for O and 1.2 Å for Ge", "hse06_gap_eV": 4.46, "r2scan_rvv10_gap_without_spin_orbit_coupling_eV": 3.2, "spin_orbit_coupling_included": true, "bare_ionisation_energy_eV": 7.7, "bare_electron_affinity_eV": 3.24}, "film": {"formula": "Co", "space_group": "P6_3/mmc", "lattice_lengths_A": [2.466, 2.466, 4.003], "face": "(0001)", "cells_in_the_ending": 1, "outer_planes_before_relaxing": "Co, Co at 2.0 Å", "note": "The lattice lengths are the unstrained crystal's, and the bare levels the strained film's.", "bare_work_function_eV": 5.04}, "fit": "4 cells of Co(0001) on 1 of ZnGeO₃(0001), with [1-210] along [1-210], in 21.4 Å² and 64 atoms; the film is strained by +0.7% and +0.7% in the plane and −0.7% along its normal", "values": {"electron_barrier_eV": 1.46, "hole_barrier_eV": 3.0, "work_of_separation_J_per_m2": 1.17, "shortest_distance_across_A": 2.55, "interface_dipole_eV": 0.34}, "standard_errors": {}, "definitions": {"electron_barrier_eV": "The substrate's conduction edge less the Fermi level.", "hole_barrier_eV": "The Fermi level less the substrate's valence edge.", "work_of_separation_J_per_m2": "The energy to part the interface into two relaxed slabs, with the film still strained.", "shortest_distance_across_A": "The shortest distance between an atom of the substrate and one of the film.", "interface_dipole_eV": "How far joining raises the film's levels against the substrate's, from where a common vacuum level puts them."}, "search": ["the learned potential PET-MAD, with D3's dispersion, relaxed 32 placings, and has a work of separation of 1.29 J/m² for this one", "ZnGeO₃ ends, before relaxing and in one cell of its face, in Zn, O₃ at 0.8 Å, Ge₂ at 1.8 Å, O₃ at 2.9 Å", "Co ends, before relaxing and in one cell of its face, in Co, Co at 2.0 Å", "the potential has no spin, and was given Ni in place of Co", "in the search, ferromagnetic Co kept its bulk's structure throughout"], "other_endings": [], "bonding": "shortest distance across 2.55 Å (Co–Zn, the film's atom first); contacts within 1.17 times their covalent radii and 0.7 Å of both atoms' shortest: Co–Zn 14.0 per nm² at 2.55–2.56 Å", "structure": {"cell_A": [[4.965, 0.0, 0.0], [-2.483, 4.3, 0.0], [0.0, 0.0, 43.2]], "symbols": "Zn O O O Ge Ge O O O Zn Zn O O O Ge Ge O O O Zn Zn O O O Ge Ge O O O Zn Zn O O O Ge Ge O O O Zn Co Co Co Co Co Co Co Co Co Co Co Co Co Co Co Co Co Co Co Co Co Co Co Co", "substrate_atoms": 40, "positions_from_the_learned_potential_A": [[-2.48, 4.3, 7.22], [1.58, 2.68, 7.5], [4.01, 1.6, 7.5], [1.86, 0.02, 7.5], [-0.0, 2.87, 8.46], [2.48, 1.43, 8.61], [0.87, 1.6, 9.61], [-1.53, 2.75, 9.61], [0.67, 4.25, 9.61], [2.48, 4.3, 10.43], [0.0, 2.87, 11.32], [4.11, 1.25, 12.11], [1.51, 0.12, 12.11], [1.83, 2.93, 12.11], [2.48, 1.43, 13.02], [2.48, 4.3, 13.32], [3.34, 0.19, 14.22], [0.97, 1.31, 14.22], [3.13, 2.8, 14.22], [-0.0, 2.87, 15.0], [2.48, 1.43, 15.93], [-0.86, 4.11, 16.71], [1.51, 2.99, 16.71], [-0.65, 1.5, 16.71], [0.0, 0.0, 17.61], [-0.0, 2.87, 17.91], [-1.62, 3.05, 18.82], [0.97, 4.18, 18.82], [0.65, 1.37, 18.82], [2.48, 1.43, 19.58], [-2.48, 4.3, 20.53], [1.61, 2.69, 21.31], [4.01, 1.56, 21.31], [1.83, 0.05, 21.31], [0.0, 2.86, 22.3], [2.48, 1.43, 22.45], [0.9, 1.61, 23.42], [-1.54, 2.72, 23.42], [0.64, 4.27, 23.41], [-2.48, 4.3, 24.0], [1.25, 0.71, 35.98], [-1.23, 3.58, 33.99], [1.25, 0.71, 32.01], [-1.23, 3.58, 30.02], [1.25, 0.71, 28.03], [-1.23, 3.58, 26.05], [2.49, 2.86, 35.98], [2.49, 1.43, 33.99], [2.49, 2.86, 32.01], [2.49, 1.43, 30.02], [2.49, 2.86, 28.03], [2.49, 1.43, 26.05], [3.74, 0.71, 35.98], [1.25, 3.58, 33.99], [3.74, 0.71, 32.01], [1.25, 3.58, 30.02], [3.74, 0.71, 28.03], [1.25, 3.58, 26.05], [0.01, 2.86, 35.98], [0.01, 1.43, 33.99], [0.01, 2.86, 32.01], [0.01, 1.43, 30.02], [0.01, 2.86, 28.03], [0.01, 1.43, 26.05]], "relaxed_positions_A": [[-2.48, 4.3, 7.22], [1.58, 2.68, 7.5], [4.01, 1.6, 7.5], [1.86, 0.02, 7.5], [-0.0, 2.87, 8.46], [2.48, 1.43, 8.61], [0.87, 1.6, 9.61], [-1.53, 2.75, 9.61], [0.67, 4.25, 9.61], [2.48, 4.3, 10.43], [0.0, 2.87, 11.32], [4.11, 1.25, 12.11], [1.51, 0.12, 12.11], [1.83, 2.93, 12.11], [2.48, 1.43, 13.02], [2.48, 4.3, 13.32], [3.34, 0.19, 14.22], [0.97, 1.31, 14.22], [3.13, 2.8, 14.22], [0.0, 2.87, 15.0], [2.48, 1.43, 15.93], [-0.86, 4.11, 16.71], [1.51, 2.99, 16.71], [-0.65, 1.5, 16.71], [0.0, 0.0, 17.61], [0.0, 2.87, 17.91], [-1.62, 3.05, 18.82], [0.97, 4.18, 18.82], [0.65, 1.37, 18.82], [2.48, 1.43, 19.57], [-2.48, 4.3, 20.53], [1.61, 2.69, 21.3], [4.01, 1.56, 21.3], [1.83, 0.05, 21.3], [0.0, 2.87, 22.29], [2.48, 1.43, 22.44], [0.9, 1.61, 23.4], [-1.53, 2.72, 23.4], [0.64, 4.27, 23.4], [-2.48, 4.3, 23.99], [1.25, 0.71, 35.99], [-1.24, 3.58, 34.0], [1.25, 0.71, 32.01], [-1.25, 3.58, 30.05], [1.27, 0.7, 28.0], [-1.23, 3.54, 26.1], [2.49, 2.86, 35.99], [2.49, 1.43, 34.0], [2.49, 2.86, 32.01], [2.48, 1.44, 30.05], [2.5, 2.85, 28.0], [2.5, 1.43, 26.08], [3.73, 0.71, 35.99], [1.25, 3.58, 34.0], [3.73, 0.71, 32.01], [1.24, 3.59, 30.05], [3.75, 0.71, 28.0], [1.22, 3.6, 26.1], [0.01, 2.86, 35.99], [0.01, 1.43, 34.0], [0.01, 2.86, 32.01], [-0.0, 1.43, 30.05], [0.02, 2.85, 28.01], [0.05, 1.44, 26.1]], "largest_force_eV_per_A": 0.039}, "run_times": ["structure search with the learned potential PET-MAD and D3 (64 atoms): 115 s on 16 vCPUs (Intel Xeon).", "r²SCAN+rVV10 potentials and edges of a bulk crystal in our DFT code (10 atoms): 5 s on 16 vCPUs (AMD EPYC).", "HSE06 band edges of a bulk crystal in our DFT code (10 atoms): 26 s on 16 vCPUs (Intel Xeon).", "r²SCAN+rVV10 relaxation of a slab in our DFT code, 3 runs (24 to 64 atoms): 23 to 308 s each on 16 vCPUs (Intel Xeon).", "r²SCAN+rVV10 single point of a slab in our DFT code, 3 runs (24 to 64 atoms): 47 to 861 s each on 16 vCPUs (Intel Xeon)."]}